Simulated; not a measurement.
{"material": "I-42d CdSnAs₂(110) on R3m Sb₂TeSe₂(0001)", "family": "junctions of semiconductors and insulators", "design": {"substrate": "Sb2TeSe2", "film": "CdSnAs2", "fit": 1}, "method": "One abrupt interface between two stoichiometric slabs in vacuum, at 0 K, with the film strained to the substrate. Indices are on the axes of each space group's standard setting. Each crystal was relaxed beforehand in r²SCAN+rVV10 in VASP. The learned potential PET-MAD ranked its faces and endings, and with D3 chose the arrangement, and but for magnetic metals and some other magnets set the film's thinning and inner displacements and each slab's far face, which DFT holds as they are. r²SCAN+rVV10 in our DFT code (PAW, 480 eV, dipole correction) relaxed up to 6 Å on each side of the interface, and the same atoms of each slab alone, for up to three pairs of endings. The values are those of the pair with the highest work of separation less the cost of its two cuts, which is the potential's less what the bare slabs gain in DFT. Band edges are those of the unstrained bulk crystals in HSE06, plus any spin–orbit shift, lined up by the atoms' potentials in each slab's middle, and followed to the interface along any field there. The spin–orbit shifts of Sb₂TeSe₂ and CdSnAs₂ are HSE06's own, on that build. They're how far the whole zone's edges move, against the mean potential, when the coupling is turned on. A bare slab's levels follow its field only until a band edge reaches the Fermi level, but the dipole follows it all the way, as the joined cell's levels do.", "check_against_measurements": {"summary": "The valence offsets were compared with published measurements on 103 pairs, whatever face was measured, and the conduction offsets on 40, many of them derived from measured gaps. They were 0.91 and 0.93 eV off (root mean square). Half of the valence offsets were within 0.38 eV, but 19 missed by over 1 eV, and the worst by 3.9 eV. Sorted afterwards, those with a face that is said to be made neutral by a partly filled plane, or with a warning of a field, did no better than predicting no change, and those with a gap of over 6 eV were about 1.2 eV off. The work and the dipole are unchecked. About a fifth of the library was added after this comparison: most of its magnets, ordered alloys and semimetals, every crystal of over 24 atoms, and those with Pr, Nd or a noble gas.", "properties": {"valence offset": {"bar": "missed, with a mean error in a change of 0.92 eV, against a bar of 0.35 and 1.76 for predicting no change", "least_change_taken_as_resolved": "0.95 eV"}, "conduction offset": {"bar": "missed, with a mean error in a change of 0.70 eV, against a bar of 0.35 and 1.42 for predicting no change", "least_change_taken_as_resolved": "0.95 eV"}}}, "known_limit": "Our DFT code often warns that a k-mesh, which is shifted off Γ, lacks the crystal's symmetry. For 107 bulk crystals with that warning, the HSE06 gaps were within 0.1 eV of VASP's. Its effect on the slabs is untested.", "warnings": ["Nothing tests how far the two crystals would react in time, or whether this interface could be grown. Other faces, endings or oxygen contents can give very different values."], "caution": "Some of these results are doubtful; see the notes after them.", "substrate": {"formula": "Sb2TeSe2", "space_group": "R3m", "lattice_lengths_A": [4.113, 4.113, 29.757], "face": "(0001)", "cells_in_the_ending": 1, "outer_planes_before_relaxing": "Te, Sb at 1.8 Å", "on_the_relaxed_bare_face": "each element's outermost atom lies at a depth of 0.0 Å for Te, 1.8 Å for Sb and 3.6 Å for Se", "hse06_gap_eV": 0.33, "r2scan_rvv10_gap_without_spin_orbit_coupling_eV": 0.57, "spin_orbit_coupling_included": true, "bare_ionisation_energy_eV": null, "bare_electron_affinity_eV": null}, "film": {"formula": "CdSnAs2", "space_group": "I-42d", "lattice_lengths_A": [6.121, 6.121, 11.989], "face": "(110)", "cells_in_the_ending": 1, "outer_planes_before_relaxing": "CdSnAs₂, CdSnAs₂ at 2.2 Å", "on_the_relaxed_bare_face": "each element's outermost atom lies at a depth of 0.0 Å for As, 0.8 Å for Cd and 0.9 Å for Sn", "note": "The lattice lengths are the unstrained crystal's, and the bare levels the strained film's.", "hse06_gap_eV": 0.18, "r2scan_rvv10_gap_without_spin_orbit_coupling_eV": 0.05, "spin_orbit_coupling_included": true, "bare_ionisation_energy_eV": 5.08, "bare_electron_affinity_eV": 4.9}, "fit": "2 cells of CdSnAs₂(110) on 7 of Sb₂TeSe₂(0001), with [1-1-1] along [10-10], in 102.6 Å² and 193 atoms; the film is strained by +4.0% and −5.0% in the plane and +1.2% along its normal", "values": {"valence_offset_eV": 0.02, "conduction_offset_eV": -0.13, "work_of_separation_J_per_m2": 0.25, "shortest_distance_across_A": 3.43, "interface_dipole_eV": 0.16, "alignment": "between types I and II, as the two valence edges are nearly level"}, "standard_errors": {"valence_offset_eV": 0.2, "conduction_offset_eV": 0.2, "interface_dipole_eV": 0.2}, "definitions": {"valence_offset_eV": "The film's valence edge less the substrate's.", "conduction_offset_eV": "The film's conduction edge less the substrate's.", "work_of_separation_J_per_m2": "The energy to part the interface into two relaxed slabs, with the film still strained.", "shortest_distance_across_A": "The shortest distance between an atom of the substrate and one of the film.", "interface_dipole_eV": "How far joining raises the film's levels against the substrate's, from where a common vacuum level puts them.", "standard_errors": "Rough allowances for tied endings, a field in a slab, charge in r²SCAN's bands or a semimetal's gap on the k-mesh. They aren't statistical, and leave out the method's own error."}, "search": ["the learned potential PET-MAD, with D3's dispersion, relaxed 32 placings, and has a work of separation of 0.25 J/m² for this one", "Sb₂TeSe₂ ends, before relaxing and in one cell of its face, in Te, Sb at 1.8 Å", "CdSnAs₂ ends, before relaxing and in one cell of its face, in CdSnAs₂, CdSnAs₂ at 2.2 Å"], "other_endings": [], "bonding": "shortest distance across 3.43 Å (As–Te, the film's atom first); contacts within 1.17 times their covalent radii and 0.7 Å of both atoms' shortest: none", "structure": {"cell_A": [[0.0, 7.125, 0.0], [-14.397, -3.562, 0.0], [0.0, 0.0, 67.2]], "symbols": "Se Sb Se Sb Te Se Sb Se Sb Te Se Sb Se Sb Te Se Sb Se Sb Te Se Sb Se Sb Te Se Sb Se Sb Te Se Sb Se Sb Te Se Sb Se Sb Te Se Sb Se Sb Te Se Sb Se Sb Te Se Sb Se Sb Te Se Sb Se Sb Te Se Sb Se Sb Te Se Sb Se Sb Te Se Sb Se Sb Te Se Sb Se Sb Te Se Sb Se Sb Te Se Sb Se Sb Te Se Sb Se Sb Te Se Sb Se Sb Te Se Sb Se Sb Te As Cd Sn As As Cd Sn As As Cd Sn As As Cd Sn As As Cd Sn As As Cd Sn As As Cd Sn As As Cd Sn As As Cd Sn As As Cd Sn As As Cd Sn As As Cd Sn As As Cd Sn As As Cd Sn As As Cd Sn As As Cd Sn As As Cd Sn As As Cd Sn As As Cd Sn As As Cd Sn As As Cd Sn As As Cd Sn As", "substrate_atoms": 105, "positions_from_the_learned_potential_A": [[-12.34, 2.37, 7.36], [-10.28, 3.56, 8.86], [-10.28, 1.19, 10.69], [-12.34, 2.37, 12.54], [-12.34, 0.0, 14.31], [-10.28, 1.19, 17.3], [-12.34, 2.37, 18.8], [-12.34, 0.0, 20.61], [-10.28, 1.19, 22.46], [-12.34, 2.37, 24.23], [-12.34, 0.0, 27.21], [-10.28, 1.19, 28.72], [-12.33, 2.39, 30.53], [-8.23, -0.02, 32.46], [-10.33, 1.18, 34.2], [-8.22, 2.37, 7.36], [-6.17, 3.56, 8.86], [-6.16, 1.19, 10.69], [-8.23, 2.37, 12.54], [-8.23, 0.0, 14.31], [-6.17, 1.19, 17.3], [-8.23, 2.37, 18.8], [-8.23, 0.0, 20.61], [-6.17, 1.19, 22.46], [-8.23, 2.37, 24.23], [-8.23, 0.0, 27.21], [-6.17, 1.19, 28.72], [-8.24, 2.36, 30.54], [-4.11, 0.01, 32.39], [-6.12, 1.16, 34.15], [-10.28, -1.19, 7.36], [-8.22, -0.0, 8.86], [-8.22, 4.75, 10.69], [-10.28, -1.19, 12.54], [-10.28, 3.56, 14.31], [-8.23, 4.75, 17.3], [-10.28, -1.19, 18.8], [-10.28, 3.56, 20.61], [-8.23, 4.75, 22.46], [-10.28, -1.19, 24.23], [-10.28, 3.56, 27.21], [-8.23, 4.75, 28.72], [-10.28, -1.19, 30.56], [-6.18, 3.54, 32.4], [-8.22, 4.73, 34.22], [-4.11, 2.37, 7.36], [-2.05, 3.56, 8.86], [-2.05, 1.19, 10.69], [-4.11, 2.37, 12.54], [-4.11, 0.0, 14.31], [-2.06, 1.19, 17.3], [-4.11, 2.37, 18.8], [-4.11, 0.0, 20.61], [-2.06, 1.19, 22.46], [-4.11, 2.37, 24.23], [-4.11, 0.0, 27.21], [-2.06, 1.19, 28.72], [-4.12, 2.38, 30.54], [-0.03, 0.01, 32.35], [-2.07, 1.18, 34.15], [-6.17, -1.19, 7.36], [-4.11, -0.0, 8.86], [-4.11, 4.75, 10.69], [-6.17, -1.19, 12.54], [-6.17, 3.56, 14.31], [-4.11, 4.75, 17.3], [-6.17, -1.19, 18.8], [-6.17, 3.56, 20.61], [-4.11, 4.75, 22.46], [-6.17, -1.19, 24.23], [-6.17, 3.56, 27.21], [-4.11, 4.75, 28.72], [-6.2, -1.19, 30.54], [-2.05, 3.56, 32.4], [-4.11, 4.73, 34.12], [-14.39, -1.19, 7.36], [-12.34, -0.0, 8.86], [-12.33, -2.37, 10.69], [-14.4, -1.19, 12.54], [-14.4, -3.56, 14.31], [-12.34, -2.37, 17.3], [-0.0, 2.37, 18.8], [-14.4, -3.56, 20.61], [-12.34, -2.37, 22.46], [-14.4, -1.19, 24.23], [-14.4, -3.56, 27.21], [-12.34, -2.37, 28.72], [-14.4, -1.16, 30.49], [-10.3, 3.57, 32.45], [-12.41, -2.35, 34.11], [-2.05, 5.94, 7.36], [-14.39, 3.56, 8.86], [-14.39, 1.19, 10.69], [-2.06, 5.94, 12.54], [-2.06, 3.56, 14.31], [-14.4, 1.19, 17.3], [-2.06, 5.94, 18.8], [-2.06, 3.56, 20.61], [-14.4, 1.19, 22.46], [-2.06, 5.94, 24.23], [-2.06, 3.56, 27.21], [-0.0, 4.75, 28.72], [-2.05, 5.92, 30.48], [-12.35, 0.03, 32.38], [-0.01, 4.82, 34.12], [-0.66, 3.41, 59.84], [-13.99, -2.44, 59.02], [-10.25, 1.87, 59.02], [-11.35, 4.19, 59.56], [-11.57, 0.5, 57.27], [-14.27, 0.65, 57.41], [-10.59, -1.93, 57.27], [-0.76, 6.72, 57.22], [-11.55, 4.07, 55.09], [-10.58, 1.6, 55.05], [-14.19, -2.87, 55.07], [-0.7, 3.15, 55.08], [-0.75, 6.7, 52.92], [-10.62, -1.97, 52.87], [-14.2, 0.7, 52.88], [-11.56, 0.51, 52.87], [-0.76, 3.18, 50.71], [-14.22, -2.86, 50.71], [-10.6, 1.6, 50.7], [-11.55, 4.03, 50.66], [-11.55, 0.46, 48.54], [-14.22, 0.7, 48.49], [-10.6, -1.97, 48.5], [-0.76, 6.74, 48.48], [-11.56, 4.07, 46.33], [-10.62, 1.59, 46.33], [-14.2, -2.86, 46.31], [-0.75, 3.14, 46.28], [-0.75, 6.7, 44.16], [-10.62, -1.97, 44.11], [-14.2, 0.7, 44.12], [-11.56, 0.51, 44.1], [-0.76, 3.16, 41.93], [-14.2, -2.89, 41.97], [-10.6, 1.6, 41.94], [-11.53, 4.05, 41.91], [-11.53, 0.48, 39.77], [-14.22, 0.59, 39.63], [-10.59, -1.96, 39.72], [-0.78, 6.64, 39.76], [-11.49, 4.24, 37.44], [-10.28, 1.85, 37.92], [-14.04, -2.53, 38.01], [-0.52, 3.26, 37.19], [-7.86, 1.62, 59.84], [-6.79, -0.66, 59.02], [-3.05, 3.65, 59.02], [-4.15, 5.98, 59.56], [-4.37, 2.28, 57.27], [-7.08, 2.43, 57.41], [-3.4, -0.15, 57.27], [-7.96, 4.94, 57.22], [-4.35, 5.86, 55.09], [-3.38, 3.38, 55.05], [-6.99, -1.09, 55.07], [-7.9, 1.37, 55.08], [-7.95, 4.92, 52.92], [-3.42, -0.19, 52.87], [-7.0, 2.49, 52.88], [-4.36, 2.29, 52.87], [-7.96, 1.4, 50.71], [-7.02, -1.08, 50.71], [-3.4, 3.38, 50.7], [-4.35, 5.81, 50.66], [-4.35, 2.24, 48.54], [-7.02, 2.48, 48.49], [-3.4, -0.19, 48.5], [-7.96, 4.96, 48.48], [-4.36, 5.85, 46.33], [-3.42, 3.37, 46.33], [-7.0, -1.08, 46.31], [-7.95, 1.35, 46.28], [-7.95, 4.92, 44.16], [-3.42, -0.19, 44.11], [-7.0, 2.49, 44.12], [-4.36, 2.29, 44.1], [-7.96, 1.4, 41.93], [-7.0, -1.09, 41.98], [-3.4, 3.4, 41.94], [-4.33, 5.84, 41.9], [-4.31, 2.31, 39.76], [-7.01, 2.42, 39.65], [-3.42, -0.15, 39.72], [-7.95, 4.92, 39.74], [-4.29, -1.05, 37.41], [-3.04, 3.67, 37.9], [-6.85, -0.68, 37.96], [-7.75, 1.57, 37.22]], "relaxed_positions_A": [[-12.34, 2.37, 7.36], [-10.28, 3.56, 8.86], [-10.28, 1.19, 10.69], [-12.34, 2.37, 12.54], [-12.34, 0.0, 14.31], [-10.28, 1.19, 17.3], [-12.34, 2.37, 18.8], [-12.34, 0.0, 20.61], [-10.28, 1.19, 22.46], [-12.34, 2.37, 24.23], [-12.34, 0.0, 27.21], [-10.28, 1.19, 28.72], [-12.32, 2.39, 30.57], [-8.21, -0.02, 32.45], [-10.31, 1.16, 34.21], [-8.22, 2.37, 7.36], [-6.17, 3.56, 8.86], [-6.16, 1.19, 10.69], [-8.23, 2.37, 12.54], [-8.23, 0.0, 14.31], [-6.17, 1.19, 17.3], [-8.23, 2.37, 18.8], [-8.23, 0.0, 20.61], [-6.17, 1.19, 22.46], [-8.23, 2.37, 24.23], [-8.23, 0.0, 27.21], [-6.17, 1.19, 28.72], [-8.23, 2.36, 30.57], [-4.1, -0.0, 32.38], [-6.11, 1.16, 34.17], [-10.28, -1.19, 7.36], [-8.22, -0.0, 8.86], [-8.22, 4.75, 10.69], [-10.28, -1.19, 12.54], [-10.28, 3.56, 14.31], [-8.23, 4.75, 17.3], [-10.28, -1.19, 18.8], [-10.28, 3.56, 20.61], [-8.23, 4.75, 22.46], [-10.28, -1.19, 24.23], [-10.28, 3.56, 27.21], [-8.23, 4.75, 28.72], [-10.28, -1.2, 30.58], [-6.17, 3.54, 32.39], [-8.21, 4.73, 34.23], [-4.11, 2.37, 7.36], [-2.05, 3.56, 8.86], [-2.05, 1.19, 10.69], [-4.11, 2.37, 12.54], [-4.11, 0.0, 14.31], [-2.06, 1.19, 17.3], [-4.11, 2.37, 18.8], [-4.11, 0.0, 20.61], [-2.06, 1.19, 22.46], [-4.11, 2.37, 24.23], [-4.11, 0.0, 27.21], [-2.06, 1.19, 28.72], [-4.12, 2.37, 30.56], [-0.01, 0.0, 32.36], [-2.07, 1.17, 34.16], [-6.17, -1.19, 7.36], [-4.11, -0.0, 8.86], [-4.11, 4.75, 10.69], [-6.17, -1.19, 12.54], [-6.17, 3.56, 14.31], [-4.11, 4.75, 17.3], [-6.17, -1.19, 18.8], [-6.17, 3.56, 20.61], [-4.11, 4.75, 22.46], [-6.17, -1.19, 24.23], [-6.17, 3.56, 27.21], [-4.11, 4.75, 28.72], [-6.2, -1.2, 30.57], [-2.05, 3.56, 32.38], [-4.1, 4.72, 34.14], [-14.39, -1.19, 7.36], [-12.34, -0.0, 8.86], [-12.33, -2.37, 10.69], [-14.4, -1.19, 12.54], [-14.4, -3.56, 14.31], [-12.34, -2.37, 17.3], [0.0, 2.37, 18.8], [-14.4, -3.56, 20.61], [-12.34, -2.37, 22.46], [-14.4, -1.19, 24.23], [-14.4, -3.56, 27.21], [-12.34, -2.37, 28.72], [-14.39, -1.17, 30.52], [-10.29, 3.56, 32.42], [-12.39, -2.37, 34.13], [-2.05, 5.94, 7.36], [-14.39, 3.56, 8.86], [-14.39, 1.19, 10.69], [-2.06, 5.94, 12.54], [-2.06, 3.56, 14.31], [-14.4, 1.19, 17.3], [-2.06, 5.94, 18.8], [-2.06, 3.56, 20.61], [-14.4, 1.19, 22.46], [-2.06, 5.94, 24.23], [-2.06, 3.56, 27.21], [0.0, 4.75, 28.72], [-2.06, 5.91, 30.51], [-12.34, 0.01, 32.38], [0.0, 4.8, 34.15], [-0.66, 3.39, 59.83], [-13.99, -2.45, 59.01], [-10.24, 1.86, 59.02], [-11.34, 4.18, 59.56], [-11.57, 0.49, 57.27], [-14.27, 0.64, 57.4], [-10.59, -1.95, 57.27], [-0.76, 6.71, 57.22], [-11.55, 4.06, 55.09], [-10.58, 1.59, 55.05], [-14.19, -2.88, 55.07], [-0.7, 3.14, 55.08], [-0.75, 6.68, 52.92], [-10.62, -1.99, 52.87], [-14.2, 0.69, 52.88], [-11.56, 0.49, 52.86], [-0.76, 3.16, 50.71], [-14.22, -2.88, 50.71], [-10.6, 1.58, 50.69], [-11.55, 4.01, 50.66], [-11.55, 0.45, 48.54], [-14.22, 0.68, 48.49], [-10.6, -1.98, 48.5], [-0.76, 6.73, 48.48], [-11.56, 4.05, 46.33], [-10.62, 1.57, 46.33], [-14.2, -2.87, 46.31], [-0.75, 3.12, 46.27], [-0.75, 6.68, 44.16], [-10.62, -1.99, 44.1], [-14.2, 0.69, 44.12], [-11.56, 0.49, 44.1], [-0.77, 3.16, 41.94], [-14.2, -2.9, 41.95], [-10.61, 1.6, 41.94], [-11.52, 4.04, 41.9], [-11.53, 0.48, 39.78], [-14.22, 0.53, 39.61], [-10.59, -1.97, 39.72], [-0.78, 6.61, 39.73], [-11.49, 4.26, 37.44], [-10.3, 1.88, 37.92], [-14.04, -2.51, 38.03], [-0.55, 3.26, 37.17], [-7.86, 1.61, 59.83], [-6.79, -0.67, 59.01], [-3.04, 3.64, 59.02], [-4.15, 5.96, 59.56], [-4.37, 2.27, 57.27], [-7.07, 2.42, 57.4], [-3.39, -0.17, 57.27], [-7.96, 4.92, 57.22], [-4.35, 5.84, 55.09], [-3.38, 3.37, 55.05], [-6.99, -1.1, 55.07], [-7.9, 1.36, 55.08], [-7.95, 4.9, 52.92], [-3.42, -0.21, 52.87], [-7.0, 2.47, 52.88], [-4.36, 2.27, 52.86], [-7.96, 1.38, 50.71], [-7.02, -1.1, 50.71], [-3.4, 3.36, 50.69], [-4.35, 5.79, 50.66], [-4.35, 2.23, 48.54], [-7.02, 2.46, 48.49], [-3.4, -0.2, 48.5], [-7.96, 4.94, 48.48], [-4.36, 5.83, 46.33], [-3.42, 3.36, 46.33], [-7.0, -1.09, 46.31], [-7.95, 1.34, 46.27], [-7.95, 4.9, 44.16], [-3.42, -0.21, 44.1], [-7.0, 2.47, 44.12], [-4.36, 2.27, 44.1], [-7.97, 1.39, 41.93], [-6.99, -1.1, 41.96], [-3.41, 3.39, 41.95], [-4.32, 5.84, 41.89], [-4.32, 2.3, 39.77], [-7.01, 2.36, 39.63], [-3.42, -0.15, 39.7], [-7.95, 4.89, 39.72], [-4.3, -1.05, 37.41], [-3.06, 3.7, 37.91], [-6.87, -0.68, 37.97], [-7.78, 1.57, 37.19]], "largest_force_eV_per_A": 0.014}, "notes_on_the_results": {"warnings": ["The slab of Sb₂TeSe₂ carries a field, by which its levels are put 0.69 eV lower at the interface than in its middle. The values are less sure for that.", "In the slab of Sb₂TeSe₂, the elements' potentials have shifted from the bulk's by amounts that differ by 0.33 eV, and their mean places its edges.", "Alone, the slab of Sb₂TeSe₂ has states deep in its gap, as a face that isn't fully reconstructed does. Its bare levels, the dipole and the work may therefore be far from a real surface's, and so may the line-up where the crystals hardly bond.", "Spin–orbit coupling may close or invert Sb₂TeSe₂'s gap, so its edges may be out by a few tenths of an eV.", "In r²SCAN's narrower gaps the two crystals' bands overlap, so charge that passes between them may make the offsets too small.", "The comparison with measurements had no search of the whole zone, and took every spin–orbit shift from r²SCAN, so it doesn't test how the edges of Sb₂TeSe₂ and CdSnAs₂ are found here."], "why_null": "Values of bare_ionisation_energy_eV and bare_electron_affinity_eV that aren't known to be sound are left out."}, "run_times": ["structure search with the learned potential PET-MAD and D3 (193 atoms): 290 s on 16 vCPUs (AMD EPYC).", "r²SCAN+rVV10 potentials and edges of a bulk crystal in our DFT code, 2 runs (5 to 8 atoms): 6 to 7 s each on 16 vCPUs (AMD EPYC).", "HSE06 band edges of a bulk crystal in our DFT code, 2 runs (5 to 8 atoms): 13 to 21 s each on 16 vCPUs (AMD EPYC, Intel Xeon).", "r²SCAN+rVV10 relaxation of a slab in our DFT code, 3 runs (88 to 193 atoms): 128 to 1,322 s each on 16 vCPUs (AMD EPYC, Intel Xeon).", "r²SCAN+rVV10 single point of a slab in our DFT code, 3 runs (88 to 193 atoms): 132 to 1,014 s each on 16 vCPUs (AMD EPYC, Intel Xeon).", "HSE06 band edges of Sb₂TeSe₂, at listed points and over the zone, in our DFT code (5 atoms): 22 s on 16 vCPUs (Intel Xeon).", "HSE06 band edges of Sb₂TeSe₂ over the zone, without and with spin–orbit coupling, each started from r²SCAN, in our DFT code (5 atoms): 251 s on 16 vCPUs (Intel Xeon).", "HSE06 band edges of CdSnAs₂, at listed points and over the zone, in our DFT code (8 atoms): 20 s on 16 vCPUs (Intel Xeon).", "HSE06 band edges of CdSnAs₂ over the zone, without and with spin–orbit coupling, each started from r²SCAN, in our DFT code (8 atoms): 168 s on 16 vCPUs (Intel Xeon)."]}